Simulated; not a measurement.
{"formula": "Li3PoO3(OH)", "space_group": "P2_1/m", "property": "band gap", "method": {"name": "HSE06, without phonons or spin–orbit coupling, but for the values that name the coupling", "program": "dft", "known_error": "We have no test against measurement on compounds of Po or At, and in our tests on 56 of Tl, Pb or Bi, HSE06 without spin–orbit coupling missed the measured gap by 0.5 eV on average, and was usually too wide."}, "notes": ["The change that spin–orbit coupling makes to the gap is from HSE06 made self-consistent with it.", "In our tests on 16 gaps under 4 eV, HSE06 with the coupling was 0.2 eV narrower than measured on average, and it can be 1 eV narrower in an ionic crystal.", "Coordinates of k are in the reciprocal axes of the conventional cell.", "The remaining notes are on the crystal's structure and ground state.", "Nearly all the compounds of Po from which the hull is built are copies of like elements' compounds, so a missing competing phase is likelier than usual."], "values": {"band_gap_eV": 4.77, "gap_type": "indirect", "valence_top_at": "zone-boundary point k = (0, 0, 0.5)", "conduction_bottom_at": "zone-boundary point k = (0.5, 0, −0.5)", "least_direct_gap_eV": 5.13, "least_direct_gap_at": "zone-boundary point k = (0, 0, 0.5)", "band_gap_with_spin_orbit_eV": 4.44, "least_direct_gap_with_spin_orbit_eV": 4.65}, "structure": {"cell": {"a": 5.493, "b": 6.33, "c": 6.181, "beta": 111.65}, "sites": [["Li", "2e", 0.1973, 0.25, 0.1404], ["Li", "4f", 0.2598, 0.5132, 0.8507], ["Po", "2e", 0.6823, 0.25, 0.6308], ["O", "2e", 0.0672, 0.25, 0.8065], ["O", "2e", 0.9569, 0.25, 0.2986], ["O", "4f", 0.409, 0.512, 0.1991], ["H", "2e", 0.0593, 0.25, 0.4635]], "relaxed_in": "r²SCAN+rVV10", "starting_structure": "a guess, made by putting other elements into another crystal's structure, with its cell estimated from like compounds, by learned potentials and a fit to DFT's volumes"}, "ground_state": {"method": "r²SCAN+rVV10", "program": "dft", "energy_above_hull_meV_per_atom": 0, "band_gap_eV": 3.93, "band_gap_with_spin_orbit_eV": 3.6, "magnetic_order": "none"}, "run_times": {"this_property": ["HSE06 single point with band energies, 2 runs (18 atoms): 16 s (3×3×3 k-mesh, bands at 3 k-points) and 22 s (24 k-points, bands at 8 k-points) on 16 vCPUs (AMD EPYC).", "HSE06+SOC single point with band energies (18 atoms, 3×3×3 k-mesh, bands at 3 k-points): 2.5 min on 16 vCPUs (AMD EPYC).", "Together these used 50 vCPU-minutes."]}}